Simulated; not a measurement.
{"reaction": "Al(CH3)2Cl + CH3SH → Al(CH3S)(CH3)Cl + CH4", "what": "Protolysis in the gas: the CH3S of CH3SH takes the place of CH3 on Al, and that leaves with its H.", "about": "One reaction of two uncharged molecules in the gas. The first is a precursor for atomic layer or chemical vapour deposition, a fragment of one or the product of its earlier exchanges, and the other a co-reactant, etchant, by-product or radical that it may meet. Such reactions run where doses overlap, and are only analogues of those on a surface. The reaction was listed by rule, so the same pair may react faster in another way, and its molecules may never have been made. Each is taken as a monomer, though some, such as BH3 and many of Al's, dimerise. Formulas show which atoms are joined, and no multiple bonds.", "method": {"program": "PySCF 2.15.1, in Gaussian basis sets with density fitting. Elements beyond Kr have scalar-relativistic core potentials, and lighter ones no relativity.", "search": "The learned potential OrbMol-v2 searched each molecule's shapes, conformers and spins. It sought the path from random guesses with the bonds half made, and by drawing the free molecules together, and followed each saddle down on both sides. Isomers of one complex are taken to interconvert freely.", "structures": "The lowest few forms of each molecule and the lowest path's saddles were relaxed in ωB97X-D3(BJ), in def2-TZVP with def2-SVP on C and H. So were that path's intermediates, and the reactants' complex and the deepest one where the potential binds them by over 34 kJ/mol, in one whole spin. That functional also gave the harmonic vibrations (by finite differences), the dipoles, the Mayer bond orders and the Hirshfeld charges, whose free atoms are spherical, spin-restricted Hartree–Fock ones.", "energies": "Single points on those structures in def2-TZVPD, with no counterpoise correction. ωB97M-V is the main method, and each molecule has the spin that is lowest in it. Open shells are unrestricted, and so is a singlet saddle, pair's complex or molecule with a partly filled d shell, where ωB97X-D3(BJ) finds that lower. Those states were tested for stability only in that functional, from which the others start. The d⁰ molecules of Cr, Ru and Os were tested too, unless a doubt says otherwise, but are taken as open shells only where all four functionals prefer that by 8 kJ/mol or more, since exact exchange favours it. Other singlet molecules are restricted and untested. r²SCAN has no exact exchange, and usually puts barriers too low. Spin–orbit coupling is left out, but for the levels of free O, OH and halogen atoms, which are from separate first-order PBE0 runs in our DFT code.", "CCSD(T)": "On restricted Hartree–Fock orbitals with a frozen core, in def2-TZVPP, plus MP2's change on going to def2-QZVPP. It isn't extrapolated to a complete basis. Transition metals' outer s and p shells, and the d shells of Ga to Br and In to I, are correlated in these valence bases with no counterpoise correction, which overbinds their saddles and complexes (by up to 26 kJ/mol, or 39%, in a few tests in MP2).", "thermal_terms": "Ideal gases at 1 bar, of rigid rotors with unscaled harmonic vibrations, each in one conformer. The entropy of modes under about 100 cm⁻¹ is damped by Grimme's formula. All the methods share these terms.", "rates": "Transition-state theory from the free reactants over each saddle, with Eckart's tunnelling. That is in series with their meeting, as hard spheres 5 Å across, and with the products' parting, by detailed balance with such a meeting (or for a single product, with its falling apart at kT/h). They're forward rates, in the limit of high pressure, with any complex in a steady state. An error of 10 kJ/mol changes one eightfold at 300 °C. The shared entropies' error can be tenfold too, and isn't in the spread."}, "known_errors": ["Against measurements on small molecules, ωB97M-V missed three of our five marks. Its reaction enthalpies are off by 7 kJ/mol on average (8%) in 27 cases with no transition metal, which passed, and by 20 (24%) in 14 with one, which missed. Its 16 rates of abstraction are off threefold on average, which passed. Its 12 other rates are off twentyfold, and their changes between like cases by 106%, which missed. The worst are its only two of transition metals: Ti(NMe2)4 with NH3 is ten million times too slow, for no known reason, and Fe(CO)4 with H2, which changes spin, 20,000 times too fast. Its 20 activation energies are off by 7 kJ/mol (42%), which missed. In that order CCSD(T), which lacks that Ti case, is off by 6%, 16%, elevenfold, eightfold and 21%. Four more cases have no calculated rate. Nearly all the rates are of silanes and germanes, and none is of Mo, W, Ru, Rh or Ir, nor of an exchange between centres, a silylation, an addition to an oxo or a transfer of O.", "In 47 random cases with a rate, most of them small, a separate search from other random starts gave one over ten times higher in 1 (2%), by 300,000 times, and over ten times lower in 2.", "DFT refines only the potential's lowest saddle for a stage, unless that fails. "], "molecules": {"Al(CH3)2Cl": {"spin": "singlet", "reacting_bonds": ["Al–C 1.94 Å, order 1.10"], "charges_e": ["Al +0.58"], "dipole_D": 2.18, "symmetry_number": 2}, "CH3SH": {"spin": "singlet", "reacting_bonds": ["H–S 1.34 Å, order 0.98"], "dipole_D": 1.59, "symmetry_number": 1}, "Al(CH3S)(CH3)Cl": {"spin": "singlet", "reacting_bonds": ["Al–S 2.16 Å, order 1.26"], "charges_e": ["Al +0.51"], "dipole_D": 0.32, "symmetry_number": 1}, "CH4": {"spin": "singlet", "reacting_bonds": ["H–C 1.10 Å, order 1.00"], "dipole_D": 0.0, "symmetry_number": 12}}, "reaction_enthalpy_at_298_K_kJ_mol": {"ωB97M-V": -102.3, "PW6B95-D3(BJ)": -108.5, "PBE0-D3(BJ)": -106.6, "r²SCAN-D4": -109.2, "CCSD(T)": -106.5, "range": "6.9 kJ/mol, 6% of their mean size", "signs": "agree"}, "of_which_zero_point_kJ_mol": 7.4, "reaction_entropy_at_298_K_J_mol_K": -31.1, "ωB97M-V_reaction_free_energy_at_1_bar_kJ_mol": {"100 °C": -90.4, "200 °C": -86.9, "300 °C": -83.1, "400 °C": -79.3}, "paths": [{"whole_spin": "singlet", "tries": 128, "path": "The lowest found. A lower one may exist.", "stages": [{"saddle_between": "the reactants' complex and the products' complex, by descents on the potential, whose saddle is like this one", "imaginary_mode_cm-1": "1240i", "enthalpy_over_the_free_reactants_at_298_K_kJ_mol": {"ωB97M-V": 22.5, "PW6B95-D3(BJ)": 12.9, "PBE0-D3(BJ)": -1.2, "r²SCAN-D4": -7.2, "CCSD(T)": 22.5, "range": "29.7 kJ/mol, 224% of their mean size", "signs": "differ"}, "of_which_zero_point_kJ_mol": 1.0, "entropy_at_298_K_J_mol_K": -173.5, "parting": ["Al–C 2.09 Å, order 0.72", "H–S 1.60 Å, order 0.52"], "forming": ["Al–S 2.34 Å, order 0.68", "H–C 1.53 Å, order 0.28"], "other_bonds_between_the_two": ["Al–H 1.83 Å, order 0.15"], "charge_on_the_first_reactants_atoms_e": -0.08, "structure_Å": "Al 0.00 0.00 0.00; C -1.30 -1.16 0.84; H -2.30 -0.69 0.89; H -1.00 -1.41 1.87; H -1.41 -2.11 0.29; C -0.70 0.74 -1.82; H -1.78 0.85 -1.94; H -0.18 1.48 -2.45; H -0.42 -0.24 -2.26; Cl 2.03 -0.57 -0.23; C 1.49 2.81 0.26; H 1.47 3.91 0.29; H 2.29 2.44 0.92; H 1.70 2.47 -0.76; S -0.11 2.19 0.84; H -0.54 1.64 -0.60"}], "lowest_complexes_found": [{"what": "the reactants' complex", "enthalpy_over_the_free_reactants_at_298_K_kJ_mol": {"ωB97M-V": -68.3, "PW6B95-D3(BJ)": -70.2, "PBE0-D3(BJ)": -74.7, "r²SCAN-D4": -73.1, "range": "6.4 kJ/mol, 9% of their mean size", "signs": "agree"}, "entropy_at_298_K_J_mol_K": -160.5, "parting": ["Al–C 1.95 Å, order 1.08", "H–S 1.34 Å, order 0.95"], "forming": ["Al–S 2.48 Å, order 0.47", "H–C 3.56 Å, order 0.00"], "charge_on_the_first_reactants_atoms_e": -0.3}]}], "rates": {"°C": [100, 200, 300, 400], "log10_rate_constant_cm3_per_molecule_and_s": {"ωB97M-V": [-18.2, -17.5, -17.0, -16.5], "PW6B95-D3(BJ)": [-16.9, -16.4, -16.1, -15.8], "PBE0-D3(BJ)": [-15.3, -15.1, -15.0, -14.9], "r²SCAN-D4": [-14.5, -14.5, -14.4, -14.4], "CCSD(T)": [-18.2, -17.5, -17.0, -16.5], "range": [3.7, 3.0, 2.6, 2.1]}, "ωB97M-V_log10_chance_per_collision": [-8.8, -8.1, -7.6, -7.3], "ωB97M-V_limited_at_300_°C_by": "a saddle", "ωB97M-V_tunnelling_factor_at_the_highest_saddle": [2.7, 1.8, 1.5, 1.4]}, "run_times": ["search over shapes, conformers and spins, with the learned potential OrbMol-v2, 4 runs (5 to 11 atoms): 9 to 28 s each on 4 vCPUs (AMD EPYC, Intel Xeon).", "ωB97X-D3(BJ) relaxations and vibrations, and single points in four functionals, in PySCF, 3 runs (5 to 10 atoms): 15 to 141 s each on 4 vCPUs (AMD EPYC).", "ωB97X-D3(BJ) relaxations and vibrations, and single points in four functionals, in PySCF (11 atoms): 378 s on 8 vCPUs (Intel Xeon).", "search for a reaction's path, with the learned potential OrbMol-v2, 2 runs (16 atoms): 318 to 355 s each on 16 vCPUs (AMD EPYC).", "ωB97X-D3(BJ) saddle search and vibrations, and single points in four functionals, in PySCF (16 atoms): 719 s on 8 vCPUs (AMD EPYC).", "ωB97X-D3(BJ) relaxation of a complex, its vibrations, and single points in four functionals, in PySCF (16 atoms): 934 s on 8 vCPUs (AMD EPYC).", "CCSD(T) in a triple-zeta basis, and MP2 in that and a quadruple-zeta one, in PySCF (16 atoms): 1,858 s on 16 vCPUs (AMD EPYC).", "CCSD(T) in a triple-zeta basis, and MP2 in that and a quadruple-zeta one, in PySCF, 2 runs (10 to 11 atoms): 167 to 530 s each on 8 vCPUs (AMD EPYC, Intel Xeon).", "CCSD(T) in a triple-zeta basis, and MP2 in that and a quadruple-zeta one, in PySCF, 2 runs (5 to 6 atoms): 7 to 28 s each on 4 vCPUs (AMD EPYC)."]}